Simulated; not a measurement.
{"material": "Pmc2₁ ScAlN₂(010) [wurtzite (10-10)] on Pn-3m Cu₂O(110)", "family": "junctions of semiconductors and insulators", "design": {"substrate": "Cu2O", "film": "ScAlN2", "fit": 1}, "method": "One abrupt interface between two stoichiometric slabs in vacuum, at 0 K, with the film strained to the substrate. Indices are on the axes of each space group's standard setting. Each crystal was relaxed beforehand in r²SCAN+rVV10 in VASP. The learned potential PET-MAD ranked its faces and endings, and with D3 chose the arrangement, and but for magnetic metals and some other magnets set the film's thinning and inner displacements and each slab's far face, which DFT holds as they are. r²SCAN+rVV10 in our DFT code (PAW, 480 eV, dipole correction) relaxed up to 6 Å on each side of the interface, and the same atoms of each slab alone, for up to three pairs of endings. The values are those of the pair with the highest work of separation less the cost of its two cuts, which is the potential's less what the bare slabs gain in DFT. Band edges are those of the unstrained bulk crystals in HSE06, plus any spin–orbit shift from r²SCAN in VASP, lined up by the atoms' potentials in each slab's middle, and followed to the interface along any field there.", "check_against_measurements": {"summary": "The valence offsets were compared with published measurements on 103 pairs, whatever face was measured, and the conduction offsets on 40, many of them derived from measured gaps. They were 0.91 and 0.93 eV off (root mean square). Half of the valence offsets were within 0.38 eV, but 19 missed by over 1 eV, and the worst by 3.9 eV. Sorted afterwards, those with a face that is said to be made neutral by a partly filled plane, or with a warning of a field, did no better than predicting no change, and those with a gap of over 6 eV were about 1.2 eV off. The work and the dipole are unchecked. About a fifth of the library was added after this comparison: most of its magnets, ordered alloys and semimetals, every crystal of over 24 atoms, and those with Pr, Nd or a noble gas.", "properties": {"valence offset": {"bar": "missed, with a mean error in a change of 0.92 eV, against a bar of 0.35 and 1.76 for predicting no change", "least_change_taken_as_resolved": "0.95 eV"}, "conduction offset": {"bar": "missed, with a mean error in a change of 0.70 eV, against a bar of 0.35 and 1.42 for predicting no change", "least_change_taken_as_resolved": "0.95 eV"}}}, "warnings": ["Under this face, ScAlN₂'s ordered cell has planes with unlike shares of Sc and Al, where a random alloy's are alike. So its bare levels and the values belong to this ordering and ending, and needn't be the alloy's.", "ScAlN₂ is a small ordered cell, which stands for a crystal whose mixed atoms are usually disordered. Its gap and band edges may differ from a random one's by a few tenths of an eV.", "Nothing tests how far the two crystals would react in time, or whether this interface could be grown. Other faces, endings or oxygen contents can give very different values."], "caution": "Some of these results are doubtful; see the notes after them.", "substrate": {"formula": "Cu2O", "space_group": "Pn-3m", "lattice_lengths_A": [4.24, 4.24, 4.24], "face": "(110)", "cells_in_the_ending": 1, "outer_planes_before_relaxing": "Cu, Cu₂O₂ at 1.5 Å, Cu₂ at 3.0 Å (the cut goes through a plane of Cu₂, and leaves it partly filled, with Cu)", "on_the_relaxed_bare_face": "each element's outermost atom lies at a depth of 0.0 Å for Cu and 0.2 Å for O", "hse06_gap_eV": 1.95, "r2scan_rvv10_gap_without_spin_orbit_coupling_eV": 0.79, "spin_orbit_coupling_included": true, "bare_ionisation_energy_eV": 5.39, "bare_electron_affinity_eV": 3.44}, "film": {"formula": "ScAlN2", "space_group": "Pmc2_1", "lattice_lengths_A": [3.322, 5.916, 4.934], "face": "(010)", "cells_in_the_ending": 1, "outer_planes_before_relaxing": "ScN, AlN at 1.0 Å, AlN at 2.8 Å", "on_the_relaxed_bare_face": "each element's outermost atom lies at a depth of 0.0 Å for Sc, 0.0 Å for N and 0.8 Å for Al", "note": "The lattice lengths are the unstrained crystal's, and the bare levels the strained film's.", "hse06_gap_eV": 4.21, "r2scan_rvv10_gap_without_spin_orbit_coupling_eV": 3.37, "spin_orbit_coupling_included": false, "bare_ionisation_energy_eV": 4.66, "bare_electron_affinity_eV": 0.45}, "fit": "3 cells of ScAlN₂(010) on 2 of Cu₂O(110), with [10-1] along [1-10], in 50.8 Å² and 192 atoms; the film is strained by +4.2% and −0.8% in the plane and −1.7% along its normal", "values": {"valence_offset_eV": -0.34, "conduction_offset_eV": 1.92, "work_of_separation_J_per_m2": 2.2, "shortest_distance_across_A": 1.78, "interface_dipole_eV": -1.07, "alignment": "straddling (type I), with the lower conduction edge in Cu₂O and the higher valence edge in Cu₂O"}, "standard_errors": {}, "definitions": {"valence_offset_eV": "The film's valence edge less the substrate's.", "conduction_offset_eV": "The film's conduction edge less the substrate's.", "work_of_separation_J_per_m2": "The energy to part the interface into two relaxed slabs, with the film still strained.", "shortest_distance_across_A": "The shortest distance between an atom of the substrate and one of the film.", "interface_dipole_eV": "How far joining raises the film's levels against the substrate's, from where a common vacuum level puts them."}, "search": ["the learned potential PET-MAD, with D3's dispersion, relaxed 32 placings, and has a work of separation of 2.26 J/m² for this one", "Cu₂O ends, before relaxing and in one cell of its face, in Cu, Cu₂O₂ at 1.5 Å, Cu₂ at 3.0 Å (the cut goes through a plane of Cu₂, and leaves it partly filled, with Cu)", "ScAlN₂ ends, before relaxing and in one cell of its face, in ScN, AlN at 1.0 Å, AlN at 2.8 Å", "ScAlN₂'s indices are on its ordered cell's axes, and its (010) is the (10-10) face of its parent wurtzite"], "other_endings": [], "bonding": "shortest distance across 1.78 Å (N–Cu, the film's atom first); contacts within 1.17 times their covalent radii and 0.7 Å of both atoms' shortest: N–Cu 5.9 per nm² at 1.78–2.10 Å, Sc–O 5.9 per nm² at 2.17–2.22 Å, Sc–Cu 2.0 per nm² at 2.79 Å", "structure": {"cell_A": [[0.0, 5.996, 0.0], [-8.48, 0.0, 0.0], [0.0, 0.0, 60.48]], "symbols": "Cu Cu Cu O O Cu Cu Cu Cu O O Cu Cu Cu Cu O O Cu Cu Cu Cu O O Cu Cu Cu Cu O O Cu Cu Cu Cu O O Cu Cu Cu Cu O O Cu Cu Cu Cu O O Cu Cu Cu Cu O O Cu Cu Cu Cu O O Cu Cu Cu Cu O O Cu Cu Cu Cu O O Cu Cu Cu Cu O O Cu Cu Cu Cu O O Cu Cu Cu Cu O O Cu Cu Cu Cu O O Cu Sc N Al N N Al N Sc Sc N Al N N Al N Sc Sc N Al N N Al N Sc Sc N Al N N Al N Sc Sc N Al N N Al N Sc Sc N Al N N Al N Sc Sc N Al N N Al N Sc Sc N Al N N Al N Sc Sc N Al N N Al N Sc Sc N Al N N Al N Sc Sc N Al N N Al N Sc Sc N Al N N Al N Sc", "substrate_atoms": 96, "positions_from_the_learned_potential_A": [[-2.42, 3.0, 7.72], [-0.88, 4.6, 8.54], [-0.88, 1.41, 8.54], [-4.19, 3.0, 8.38], [-1.99, 0.0, 8.41], [-3.1, 0.0, 9.85], [-3.32, 3.0, 10.04], [-1.0, 1.52, 11.4], [-1.0, 4.49, 11.39], [-4.19, 0.01, 11.35], [-2.09, 3.0, 11.42], [-3.18, 3.0, 12.88], [-3.18, 0.0, 12.88], [-1.06, 4.5, 14.37], [-1.06, 1.5, 14.37], [-4.24, 3.0, 14.37], [-2.12, 0.0, 14.37], [-3.18, 0.0, 15.87], [-3.18, 3.0, 15.87], [-1.06, 1.5, 17.37], [-1.06, 4.5, 17.37], [-4.24, 0.0, 17.37], [-2.12, 3.0, 17.37], [-3.18, 3.0, 18.87], [-3.18, 0.0, 18.87], [-1.06, 4.5, 20.37], [-1.06, 1.5, 20.37], [-4.24, 3.0, 20.37], [-2.12, 0.0, 20.37], [-3.18, 0.0, 21.87], [-3.18, 3.0, 21.87], [-1.06, 1.5, 23.37], [-1.06, 4.5, 23.37], [-4.24, 0.0, 23.37], [-2.12, 3.0, 23.37], [-3.18, 3.0, 24.87], [-3.18, 0.0, 24.87], [-1.1, 4.6, 26.19], [-1.12, 1.61, 26.21], [-4.08, 2.92, 26.49], [-2.21, 0.1, 26.41], [-3.35, 5.98, 27.94], [-3.21, 3.2, 28.1], [-1.11, 1.97, 28.87], [-1.21, 4.8, 28.72], [-4.34, 5.77, 29.56], [-2.05, 3.43, 29.56], [-3.19, 1.55, 30.11], [-6.66, 3.0, 7.72], [-5.12, 4.6, 8.54], [-5.12, 1.41, 8.54], [-8.43, 3.0, 8.38], [-6.23, 0.0, 8.41], [-7.34, 0.0, 9.85], [-7.56, 3.0, 10.04], [-5.24, 1.52, 11.4], [-5.24, 4.49, 11.39], [-8.43, 0.01, 11.35], [-6.33, 3.0, 11.42], [-7.42, 3.0, 12.88], [-7.42, 0.0, 12.88], [-5.3, 4.5, 14.37], [-5.3, 1.5, 14.37], [0.0, 3.0, 14.37], [-6.36, 0.0, 14.37], [-7.42, 0.0, 15.87], [-7.42, 3.0, 15.87], [-5.3, 1.5, 17.37], [-5.3, 4.5, 17.37], [0.0, 0.0, 17.37], [-6.36, 3.0, 17.37], [-7.42, 3.0, 18.87], [-7.42, 0.0, 18.87], [-5.3, 4.5, 20.37], [-5.3, 1.5, 20.37], [0.0, 3.0, 20.37], [-6.36, 0.0, 20.37], [-7.42, 0.0, 21.87], [-7.42, 3.0, 21.87], [-5.3, 1.5, 23.37], [-5.3, 4.5, 23.37], [0.0, 0.0, 23.37], [-6.36, 3.0, 23.37], [-7.42, 3.0, 24.87], [-7.42, 0.0, 24.87], [-5.14, 4.38, 26.35], [-5.12, 1.43, 26.39], [-8.48, 3.11, 26.35], [-6.1, 5.91, 26.14], [-7.31, 0.1, 27.46], [-7.43, 2.99, 27.91], [-5.53, 1.18, 29.15], [-5.49, 4.12, 29.77], [-0.29, 0.37, 28.47], [-6.66, 2.59, 29.54], [-8.34, 0.11, 30.23], [-8.48, 5.74, 52.76], [-6.83, 2.07, 52.74], [-0.0, 2.73, 51.96], [-1.11, 1.17, 51.83], [-8.18, 3.16, 50.14], [-7.1, 4.69, 50.04], [-8.3, 0.0, 49.19], [-7.04, 1.79, 49.14], [-8.45, 5.78, 47.06], [-6.88, 2.0, 47.02], [-0.03, 2.69, 46.14], [-1.12, 1.15, 46.03], [-8.18, 3.15, 44.36], [-7.1, 4.69, 44.26], [-8.3, 0.0, 43.37], [-7.04, 1.78, 43.33], [-8.45, 5.78, 41.25], [-6.88, 2.0, 41.2], [-0.03, 2.69, 40.32], [-1.12, 1.15, 40.22], [-8.18, 3.15, 38.54], [-7.1, 4.69, 38.44], [-8.3, 0.0, 37.56], [-7.04, 1.78, 37.51], [-8.46, 5.79, 35.45], [-6.9, 2.01, 35.38], [-0.05, 2.71, 34.48], [-1.13, 1.16, 34.44], [-8.23, 3.23, 32.69], [-7.11, 4.77, 32.68], [-8.17, 0.2, 31.99], [-6.92, 2.03, 31.66], [-2.82, 1.74, 52.76], [-1.18, 4.07, 52.74], [-2.83, 4.73, 51.96], [-3.94, 3.16, 51.83], [-2.53, 5.16, 50.14], [-1.45, 0.7, 50.04], [-2.65, 2.0, 49.19], [-1.38, 3.78, 49.14], [-2.8, 1.78, 47.06], [-1.23, 4.0, 47.02], [-2.86, 4.69, 46.14], [-3.94, 3.15, 46.03], [-2.53, 5.15, 44.36], [-1.44, 0.69, 44.26], [-2.64, 2.0, 43.37], [-1.38, 3.78, 43.33], [-2.8, 1.78, 41.25], [-1.23, 4.0, 41.2], [-2.86, 4.69, 40.32], [-3.94, 3.15, 40.22], [-2.53, 5.15, 38.54], [-1.44, 0.69, 38.44], [-2.64, 2.0, 37.56], [-1.38, 3.78, 37.51], [-2.8, 1.77, 35.45], [-1.23, 4.0, 35.39], [-2.85, 4.68, 34.51], [-3.95, 3.15, 34.46], [-2.52, 5.08, 32.69], [-1.43, 0.65, 32.68], [-2.66, 1.93, 31.92], [-1.49, 3.65, 31.64], [-5.65, 3.74, 52.76], [-4.01, 0.07, 52.74], [-5.66, 0.74, 51.96], [-6.77, 5.16, 51.83], [-5.36, 1.16, 50.14], [-4.27, 2.7, 50.04], [-5.47, 4.0, 49.19], [-4.21, 5.78, 49.14], [-5.62, 3.78, 47.06], [-4.06, 0.0, 47.02], [-5.68, 0.69, 46.14], [-6.77, 5.15, 46.03], [-5.36, 1.16, 44.36], [-4.27, 2.69, 44.26], [-5.47, 4.0, 43.37], [-4.21, 5.78, 43.33], [-5.62, 3.78, 41.25], [-4.06, 0.0, 41.2], [-5.68, 0.69, 40.32], [-6.77, 5.15, 40.22], [-5.36, 1.16, 38.54], [-4.27, 2.69, 38.44], [-5.47, 4.0, 37.56], [-4.21, 5.78, 37.51], [-5.63, 3.78, 35.45], [-4.06, 5.99, 35.38], [-5.7, 0.7, 34.52], [-6.78, 5.16, 34.47], [-5.38, 1.15, 32.72], [-4.27, 2.67, 32.7], [-5.48, 3.99, 31.88], [-4.26, 5.71, 31.74]], "relaxed_positions_A": [[-2.42, 3.0, 7.72], [-0.88, 4.6, 8.54], [-0.88, 1.41, 8.54], [-4.19, 3.0, 8.38], [-1.99, 0.0, 8.41], [-3.1, 0.0, 9.85], [-3.32, 3.0, 10.04], [-1.0, 1.52, 11.4], [-1.0, 4.49, 11.39], [-4.19, 0.01, 11.35], [-2.09, 3.0, 11.42], [-3.18, 3.0, 12.88], [-3.18, 0.0, 12.88], [-1.06, 4.5, 14.37], [-1.06, 1.5, 14.37], [-4.24, 3.0, 14.37], [-2.12, 0.0, 14.37], [-3.18, 0.0, 15.87], [-3.18, 3.0, 15.87], [-1.06, 1.5, 17.37], [-1.06, 4.5, 17.37], [-4.24, 0.0, 17.37], [-2.12, 3.0, 17.37], [-3.18, 3.0, 18.87], [-3.18, 0.0, 18.87], [-1.06, 4.5, 20.37], [-1.06, 1.5, 20.37], [-4.24, 3.0, 20.37], [-2.12, 0.0, 20.37], [-3.18, 0.0, 21.87], [-3.18, 3.0, 21.87], [-1.06, 1.5, 23.37], [-1.06, 4.5, 23.37], [-4.24, 0.0, 23.37], [-2.12, 3.0, 23.37], [-3.18, 3.0, 24.87], [-3.18, 0.0, 24.87], [-1.11, 4.6, 26.2], [-1.11, 1.59, 26.23], [-4.05, 2.91, 26.51], [-2.22, 0.09, 26.42], [-3.32, 6.0, 27.98], [-3.2, 3.15, 28.13], [-1.08, 1.93, 28.9], [-1.17, 4.76, 28.73], [-4.33, 5.75, 29.57], [-2.02, 3.4, 29.57], [-3.19, 1.55, 30.14], [-6.66, 3.0, 7.72], [-5.12, 4.6, 8.54], [-5.12, 1.41, 8.54], [-8.43, 3.0, 8.38], [-6.23, 0.0, 8.41], [-7.34, 0.0, 9.85], [-7.56, 3.0, 10.04], [-5.24, 1.52, 11.4], [-5.24, 4.49, 11.39], [-8.43, 0.01, 11.35], [-6.33, 3.0, 11.42], [-7.42, 3.0, 12.88], [-7.42, 0.0, 12.88], [-5.3, 4.5, 14.37], [-5.3, 1.5, 14.37], [0.0, 3.0, 14.37], [-6.36, 0.0, 14.37], [-7.42, 0.0, 15.87], [-7.42, 3.0, 15.87], [-5.3, 1.5, 17.37], [-5.3, 4.5, 17.37], [0.0, 0.0, 17.37], [-6.36, 3.0, 17.37], [-7.42, 3.0, 18.87], [-7.42, 0.0, 18.87], [-5.3, 4.5, 20.37], [-5.3, 1.5, 20.37], [0.0, 3.0, 20.37], [-6.36, 0.0, 20.37], [-7.42, 0.0, 21.87], [-7.42, 3.0, 21.87], [-5.3, 1.5, 23.37], [-5.3, 4.5, 23.37], [0.0, 0.0, 23.37], [-6.36, 3.0, 23.37], [-7.42, 3.0, 24.87], [-7.42, 0.0, 24.87], [-5.14, 4.36, 26.36], [-5.12, 1.44, 26.4], [-8.48, 3.1, 26.34], [-6.06, 5.9, 26.1], [-7.26, 0.06, 27.44], [-7.42, 2.99, 27.89], [-5.5, 1.17, 29.19], [-5.46, 4.1, 29.82], [-0.25, 0.33, 28.45], [-6.65, 2.58, 29.53], [-8.32, 0.1, 30.23], [-8.49, 5.75, 52.79], [-6.84, 2.08, 52.78], [-0.01, 2.74, 52.0], [-1.12, 1.17, 51.87], [-8.19, 3.17, 50.18], [-7.11, 4.7, 50.08], [-8.31, 0.01, 49.22], [-7.04, 1.79, 49.18], [-8.46, 5.79, 47.1], [-6.89, 2.01, 47.06], [-0.04, 2.7, 46.17], [-1.13, 1.16, 46.07], [-8.19, 3.16, 44.4], [-7.11, 4.7, 44.29], [-8.31, 0.01, 43.41], [-7.05, 1.79, 43.37], [-8.46, 5.79, 41.29], [-6.89, 2.01, 41.24], [-0.04, 2.7, 40.36], [-1.13, 1.16, 40.26], [-8.19, 3.16, 38.58], [-7.11, 4.7, 38.48], [-8.31, 0.01, 37.6], [-7.05, 1.79, 37.55], [-8.47, 5.79, 35.49], [-6.9, 2.02, 35.42], [-0.05, 2.71, 34.51], [-1.13, 1.16, 34.47], [-8.23, 3.23, 32.71], [-7.11, 4.77, 32.71], [-8.18, 0.2, 32.0], [-6.91, 2.04, 31.67], [-2.83, 1.75, 52.79], [-1.19, 4.08, 52.78], [-2.84, 4.74, 52.0], [-3.95, 3.17, 51.87], [-2.54, 5.17, 50.18], [-1.46, 0.71, 50.08], [-2.66, 2.01, 49.22], [-1.39, 3.79, 49.18], [-2.81, 1.79, 47.1], [-1.24, 4.01, 47.06], [-2.87, 4.7, 46.17], [-3.95, 3.16, 46.07], [-2.54, 5.16, 44.4], [-1.45, 0.7, 44.29], [-2.65, 2.01, 43.41], [-1.39, 3.79, 43.37], [-2.81, 1.79, 41.29], [-1.24, 4.01, 41.24], [-2.87, 4.7, 40.36], [-3.95, 3.16, 40.26], [-2.54, 5.16, 38.58], [-1.45, 0.7, 38.48], [-2.65, 2.01, 37.6], [-1.39, 3.79, 37.55], [-2.81, 1.78, 35.48], [-1.23, 4.01, 35.43], [-2.86, 4.68, 34.54], [-3.95, 3.15, 34.5], [-2.52, 5.08, 32.72], [-1.44, 0.66, 32.7], [-2.67, 1.96, 31.95], [-1.48, 3.67, 31.65], [-5.66, 3.75, 52.79], [-4.02, 0.08, 52.78], [-5.67, 0.74, 52.0], [-6.78, 5.17, 51.87], [-5.37, 1.17, 50.18], [-4.28, 2.7, 50.08], [-5.48, 4.01, 49.22], [-4.22, 5.79, 49.18], [-5.63, 3.79, 47.1], [-4.07, 0.01, 47.06], [-5.69, 0.7, 46.17], [-6.78, 5.16, 46.07], [-5.37, 1.16, 44.4], [-4.28, 2.7, 44.29], [-5.48, 4.01, 43.41], [-4.22, 5.79, 43.37], [-5.63, 3.79, 41.29], [-4.07, 0.01, 41.24], [-5.69, 0.7, 40.36], [-6.78, 5.16, 40.26], [-5.37, 1.16, 38.58], [-4.28, 2.7, 38.48], [-5.48, 4.01, 37.6], [-4.22, 5.79, 37.55], [-5.64, 3.79, 35.49], [-4.06, 6.0, 35.42], [-5.71, 0.71, 34.55], [-6.79, 5.16, 34.5], [-5.39, 1.15, 32.76], [-4.28, 2.68, 32.73], [-5.48, 4.0, 31.92], [-4.27, 5.72, 31.76]], "largest_force_eV_per_A": 0.016}, "notes_on_the_results": {"warnings": ["Cu₂O's bare levels, and so the dipole, are those of its partly filled plane, and may be far from a real surface's. So may the line-up, where the crystals hardly bond.", "The joined cell has rearranged, moving an atom of Cu in Cu₂O by 1.7 Å, and another search could end elsewhere.", "Alone, the slab of Cu₂O has rearranged, moving an atom of Cu by 1.9 Å, much as in the joined cell. Its bare levels are that slab's, and the work is measured against it."]}, "run_times": ["structure search with the learned potential PET-MAD and D3 (192 atoms): 260 s on 16 vCPUs (Intel Xeon).", "r²SCAN+rVV10 potentials and edges of a bulk crystal in our DFT code, 2 runs (6 to 8 atoms): 4 to 6 s each on 16 vCPUs (AMD EPYC).", "HSE06 band edges of a bulk crystal in our DFT code, 2 runs (6 to 8 atoms): 5 to 9 s each on 16 vCPUs (AMD EPYC).", "r²SCAN+rVV10 relaxation of a slab in our DFT code, 3 runs (96 to 192 atoms): 104 to 1,301 s each on 16 vCPUs (AMD EPYC, Intel Xeon).", "r²SCAN+rVV10 single point of a slab in our DFT code, 3 runs (96 to 192 atoms): 38 to 852 s each on 16 vCPUs (AMD EPYC)."]}